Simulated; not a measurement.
{"formula": "KCe(NH2)4", "space_group": "C2/c", "property": "band gap", "method": {"name": "HSE06, without phonons or spin–orbit coupling", "program": "dft", "known_error": "We have no test on such magnets, and in our tests on 44 magnetic insulators of 3d metals HSE06 missed the measured gap by 0.7 eV on average."}, "notes": ["Coordinates of k are in the reciprocal axes of the conventional cell.", "The remaining notes are on the crystal's structure and ground state.", "r²SCAN leaves the 4f electron of trivalent Ce at the Fermi level, which can make an insulator a metal. A partly filled 4f shell has several states in r²SCAN, and a calculation can end in one that is up to 0.1 eV per atom above the lowest.", "r²SCAN can choose the wrong magnetic order, or give one to a crystal that really has none."], "caution": "The crystal's structure or ground state is in some doubt; see the notes after the results.", "values": {"band_gap_eV": 2.7, "gap_type": "direct", "valence_top_at": "Γ", "conduction_bottom_at": "Γ", "least_direct_gap_eV": 2.7}, "structure": {"cell": {"a": 7.404, "b": 16.956, "c": 6.21, "beta": 121.46}, "sites": [["K", "4e", 0, 0.194, 0.25], ["Ce", "4e", 0, 0.4305, 0.25], ["N", "8f", 0.2207, 0.4515, 0.7197], ["N", "8f", 0.222, 0.3294, 0.2134], ["H", "8f", 0.1281, 0.158, 0.7436], ["H", "8f", 0.1317, 0.0241, 0.1954], ["H", "8f", 0.1569, 0.3029, 0.0409], ["H", "8f", 0.2228, 0.4162, 0.8544]], "relaxed_in": "r²SCAN", "starting_structure": "a guess, made by putting other elements into another crystal's structure, and relaxing or resizing it with learned potentials"}, "ground_state": {"method": "r²SCAN", "program": "dft", "energy_above_hull_meV_per_atom": 0, "band_gap_eV": 0.55, "magnetic_order": "ferromagnetic", "kind_of_order_is_decided_in_this_method": false}, "notes_on_the_results": {"notes": ["Both edges belong to the majority spin.", "The valence bands are as high at the zone-boundary point k = (0.5, 0.5, 0), to within 0.01 eV.", "The remaining notes are on the crystal's structure and ground state.", "The magnetic order is undecided, since the lowest states are too close to rank with confidence."]}, "run_times": {"this_property": ["HSE06 single point with band energies (28 atoms, 24 k-points, bands at 3 k-points, spin-polarised): 3.0 min on 16 vCPUs (Intel Xeon)."]}}